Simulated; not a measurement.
{"property": "energy of a planar fault in a random alloy", "host": "W", "host_structure": "bcc", "alloy": "W(1−x)Ti(x) at x = 0.333", "fault": "midpoint of the slip by 1/2[1 -1 1] on (1 1 0)", "series": ["The midpoint of the slip by 1/2[1 -1 1] on (1 1 0) in bcc W(1−x)Ti(x)"], "definition": "The energy is the excess over the same cell before it slips, for each unit of area. The midpoint lies at or near the top of the slip's barrier. It's the mean over six planes, each slipped in turn, with no atoms changing places, and so with no segregation. The alloy is taken as random, in the host's structure, and needn't be stable so.", "method": "r²SCAN, with plane waves and PAW, in a leaning periodic cell of 72 atoms with no vacuum, and one fault in its 13 Å. The cell is a special quasirandom one of our own making, with as many guests in each plane, annealed so that their pairs, and the changes in those on slipping, are near a random alloy's. Its volume and atoms were relaxed. After each slip the atoms and the cell's height relaxed again, with each atomic plane's centre held sideways. The plane waves faded out smoothly about a cutoff of 360 eV, with Gaussian smearing of 0.2 eV, and energies are taken to zero width. It was relaxed on 3×3×2 k-points, and its energy is on 6×5×4. The DFT code's search for lower electronic states ran on each final structure, on the coarser mesh, and included magnetic ones. PBEsol and RPBE repeated every slip as single points on r²SCAN's structures, at 330 and 330 eV. The structures were scaled by 0.995 for PBEsol and 1.009 for RPBE, which brings the pure host to that functional's own volume. There is no spin–orbit coupling, and no vibration or temperature. r²SCAN took 3 such cells, from different seeds, and the energy is their mean. The other methods took the first alone, and add r²SCAN's change from that to the mean. The details below are the first's.", "known_errors": "The energy of slip hasn't been checked against measurements. Denser k-meshes moved three metallic alloys' energies by about 2 mJ/m² or less, which is up to a third of a small one. Six pure metals in this short cell were within 3 mJ/m² of their own records, which is 16% for Ag. Dilute cells from different seeds can be alike, and then understate the error. ", "doubts": ["Some of these results are doubtful; see the notes after them."], "fault_energy_mJ_per_m2": {"r2SCAN": 1260, "PBEsol": 1245, "RPBE": 1130}, "agreement": "The methods agree on the sign. They span 130, or 11% of their mean size.", "by_cell_r2SCAN_mJ_per_m2": [1259, 1266, 1254], "by_slip_mJ_per_m2": {"r2SCAN": [1296, 1251, 1220, 1285, 1236, 1264], "PBEsol": [1277, 1230, 1211, 1276, 1223, 1244], "RPBE": [1160, 1118, 1095, 1156, 1111, 1133]}, "standard_deviation_of_single_slips_r2SCAN_mJ_per_m2": 28.9, "at_the_fault_r2SCAN": {"on_the_coarser_mesh_mJ_per_m2": 1269, "expansion_along_the_normal_ang": 0.17, "bonds_across_a_plane": {"Ti–Ti": {"count": 2.7, "mean_ang": 2.788}, "Ti–W": {"count": 10.7, "mean_ang": 2.761}, "W–W": {"count": 10.7, "mean_ang": 2.767}}}, "before_the_slip_r2SCAN": {"a_ang": 3.171, "a_over_the_host's": 1.0007, "bonds_in_the_cell": {"Ti–Ti": {"count": 31.0, "mean_ang": 2.799}, "Ti–W": {"count": 130.0, "mean_ang": 2.752}, "W–W": {"count": 127.0, "mean_ang": 2.73}}, "cell_ang": [[7.323, -5.178, 0.0], [1.831, 10.356, 0.0], [0.0, 0.0, 13.453]], "atoms_ang": ["W 0.926 1.298 1.109", "W 7.295 -1.320 1.142", "Ti 3.686 1.323 1.149", "Ti 2.691 3.959 1.057", "W 6.438 1.243 1.141", "Ti 5.504 3.807 1.086", "W 1.813 6.532 1.125", "W 8.243 3.890 1.156", "Ti 4.573 6.486 1.120", "W 1.827 -1.262 1.125", "W 5.517 -3.902 1.084", "W 4.561 -1.311 1.109", "W 0.019 0.031 3.374", "W 6.381 -2.584 3.336", "W 2.772 -0.045 3.381", "Ti 1.854 2.578 3.391", "W 5.475 0.013 3.363", "W 4.615 2.577 3.376", "Ti 0.888 5.211 3.359", "W 7.306 2.613 3.376", "Ti 3.678 5.117 3.441", "W 2.744 7.756 3.340", "Ti 6.432 5.202 3.337", "W 3.660 -2.597 3.373", "W 0.935 1.271 5.576", "Ti 7.350 -1.350 5.627", "W 3.645 1.329 5.615", "W 2.738 3.902 5.604", "W 6.402 1.276 5.598", "Ti 5.461 3.912 5.623", "W 1.842 6.442 5.606", "W 8.261 3.841 5.584", "W 4.580 6.541 5.614", "W 1.810 -1.271 5.600", "Ti 5.539 -3.902 5.650", "Ti 4.566 -1.288 5.594", "Ti -0.011 0.070 7.798", "W 6.349 -2.551 7.871", "W 2.761 -0.045 7.830", "Ti 1.788 2.597 7.823", "W 5.508 -0.011 7.850", "W 4.581 2.549 7.877", "W 0.909 5.226 7.831", "W 7.297 2.590 7.810", "Ti 3.668 5.137 7.827", "Ti 2.737 7.785 7.839", "W 6.411 5.159 7.884", "W 3.667 -2.619 7.843", "W 0.936 1.271 10.117", "Ti 7.328 -1.278 10.067", "W 3.666 1.283 10.059", "Ti 2.794 3.852 10.127", "W 6.389 1.302 10.090", "W 5.513 3.883 10.082", "Ti 1.796 6.458 10.086", "Ti 8.235 3.894 10.050", "W 4.577 6.483 10.089", "W 1.818 -1.291 10.087", "W 5.514 -3.857 10.087", "W 4.541 -1.281 10.120", "Ti -0.035 -0.026 12.345", "W 6.409 -2.565 12.347", "Ti 2.762 -0.005 12.326", "W 1.806 2.536 12.338", "W 5.505 0.015 12.335", "W 4.536 2.581 12.298", "Ti 0.958 5.143 12.400", "Ti 7.315 2.624 12.357", "W 3.695 5.189 12.311", "W 2.780 7.766 12.354", "W 6.375 5.212 12.312", "W 3.677 -2.585 12.319"]}, "notes_on_the_results": {"doubts": ["r²SCAN gave atoms moments of up to 0.64 μB, though the host isn't a magnet. It tends to overstate metals' magnetism."]}, "run_times": ["r²SCAN relaxation of the perfect crystal, in the DFT code (1 atoms): 11 s on 8 vCPUs (AMD EPYC).", "r²SCAN relaxation and single point of the perfect alloy, in the DFT code, 3 runs (72 atoms): 663 to 796 s each on 16 vCPUs (AMD EPYC).", "r²SCAN relaxation and single point of the alloy, slipped on one plane, in the DFT code, 18 runs (72 atoms): 531 to 2,746 s each on 16 vCPUs (AMD EPYC).", "PBEsol search for the perfect crystal's volume, in the DFT code (1 atoms): 5 s on 8 vCPUs (AMD EPYC).", "PBEsol single points on r²SCAN's structures, in the DFT code, 7 runs (72 atoms): 180 to 286 s each on 16 vCPUs (AMD EPYC).", "RPBE search for the perfect crystal's volume, in the DFT code (1 atoms): 5 s on 8 vCPUs (AMD EPYC).", "RPBE single points on r²SCAN's structures, in the DFT code, 7 runs (72 atoms): 191 to 342 s each on 16 vCPUs (AMD EPYC)."]}